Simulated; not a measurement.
{"material": "P6₃/m Si₃N₄(11-20) on P6₃mc AlN(10-10)", "family": "junctions of semiconductors and insulators", "design": {"substrate": "AlN", "film": "Si3N4", "fit": 1}, "method": "One abrupt interface between two stoichiometric slabs in vacuum, at 0 K, with the film strained to the substrate. Indices are on the axes of each space group's standard setting. Each crystal was relaxed beforehand in r²SCAN+rVV10 in VASP. The learned potential PET-MAD ranked its faces and endings, and with D3 chose the arrangement, and but for magnetic metals and some other magnets set the film's thinning and inner displacements and each slab's far face, which DFT holds as they are. r²SCAN+rVV10 in our DFT code (PAW, 480 eV, dipole correction) relaxed up to 6 Å on each side of the interface, and the same atoms of each slab alone, for up to three pairs of endings. The values are those of the pair with the highest work of separation less the cost of its two cuts, which is the potential's less what the bare slabs gain in DFT. Band edges are those of the unstrained bulk crystals in HSE06, plus any spin–orbit shift from r²SCAN in VASP, lined up by the atoms' potentials in each slab's middle, and followed to the interface along any field there.", "check_against_measurements": {"summary": "The valence offsets were compared with published measurements on 103 pairs, whatever face was measured, and the conduction offsets on 40, many of them derived from measured gaps. They were 0.91 and 0.93 eV off (root mean square). Half of the valence offsets were within 0.38 eV, but 19 missed by over 1 eV, and the worst by 3.9 eV. Sorted afterwards, those with a face that is said to be made neutral by a partly filled plane, or with a warning of a field, did no better than predicting no change, and those with a gap of over 6 eV were about 1.2 eV off. The work and the dipole are unchecked. About a fifth of the library was added after this comparison: most of its magnets, ordered alloys and semimetals, every crystal of over 24 atoms, and those with Pr, Nd or a noble gas.", "properties": {"valence offset": {"bar": "missed, with a mean error in a change of 0.92 eV, against a bar of 0.35 and 1.76 for predicting no change", "least_change_taken_as_resolved": "0.95 eV"}, "conduction offset": {"bar": "missed, with a mean error in a change of 0.70 eV, against a bar of 0.35 and 1.42 for predicting no change", "least_change_taken_as_resolved": "0.95 eV"}}}, "warnings": ["Nothing tests how far the two crystals would react in time, or whether this interface could be grown. Other faces, endings or oxygen contents can give very different values."], "caution": "Some of these results are doubtful; see the notes after them.", "substrate": {"formula": "AlN", "space_group": "P6_3mc", "lattice_lengths_A": [3.102, 3.102, 4.972], "face": "(10-10)", "cells_in_the_ending": 1, "outer_planes_before_relaxing": "AlN, AlN at 0.9 Å, AlN at 2.7 Å", "on_the_relaxed_bare_face": "each element's outermost atom lies at a depth of 0.0 Å for N and 0.2 Å for Al", "hse06_gap_eV": 5.64, "r2scan_rvv10_gap_without_spin_orbit_coupling_eV": 4.88, "spin_orbit_coupling_included": false, "bare_ionisation_energy_eV": 6.85, "bare_electron_affinity_eV": 1.21}, "film": {"formula": "Si3N4", "space_group": "P6_3/m", "lattice_lengths_A": [7.597, 7.597, 2.903], "face": "(11-20)", "cells_in_the_ending": 1, "outer_planes_before_relaxing": "N, Si₂N at 1.0 Å, N at 1.4 Å, SiN₂ at 2.4 Å (the cut goes through a plane of Si₂N₂, and leaves it partly filled, with N)", "on_the_relaxed_bare_face": "each element's outermost atom lies at a depth of 0.0 Å for N and 0.6 Å for Si", "note": "The lattice lengths are the unstrained crystal's, and the bare levels the strained film's.", "hse06_gap_eV": 5.79, "r2scan_rvv10_gap_without_spin_orbit_coupling_eV": 4.97, "spin_orbit_coupling_included": false, "bare_ionisation_energy_eV": 10.04, "bare_electron_affinity_eV": 4.25}, "fit": "2 cells of Si₃N₄(11-20) on 5 of AlN(10-10), with [0001] along [1-21-3], in 77.1 Å² and 280 atoms; the film is strained by +2.8% and −1.8% in the plane and −0.2% along its normal", "values": {"valence_offset_eV": -0.43, "conduction_offset_eV": -0.28, "work_of_separation_J_per_m2": 1.78, "shortest_distance_across_A": 1.6, "interface_dipole_eV": 2.76, "alignment": "staggered (type II), with the lower conduction edge in Si₃N₄ and the higher valence edge in AlN"}, "standard_errors": {}, "definitions": {"valence_offset_eV": "The film's valence edge less the substrate's.", "conduction_offset_eV": "The film's conduction edge less the substrate's.", "work_of_separation_J_per_m2": "The energy to part the interface into two relaxed slabs, with the film still strained.", "shortest_distance_across_A": "The shortest distance between an atom of the substrate and one of the film.", "interface_dipole_eV": "How far joining raises the film's levels against the substrate's, from where a common vacuum level puts them."}, "search": ["the learned potential PET-MAD, with D3's dispersion, relaxed 32 placings of 2 pairs of endings, and has a work of separation of 1.90 J/m² for this one", "AlN ends, before relaxing and in one cell of its face, in AlN, AlN at 0.9 Å, AlN at 2.7 Å", "Si₃N₄ ends, before relaxing and in one cell of its face, in N, Si₂N at 1.0 Å, N at 1.4 Å, SiN₂ at 2.4 Å (the cut goes through a plane of Si₂N₂, and leaves it partly filled, with N)"], "other_endings": ["in the same DFT with Si₃N₄ ending in Si₂N, N at 1.1 Å, N at 1.4 Å, SiN₂ at 2.3 Å (the cut goes through a plane of Si₂N₂, and leaves it partly filled, with Si₂N), which ranks 0.35 J/m² behind: valence offset +1.01 eV, conduction offset +1.16 eV, dipole +0.81 eV and work of separation 1.89 J/m², with a bare ionisation energy of 6.65 eV for Si₃N₄ and Si–N nearest across (its joined cell's furthest atom, of Si, moved 1.12 Å; less sure, for a field in a slab, next to no gap in the joined cell, states deep in a bare slab's gap and a rearranged bare slab)"], "bonding": "shortest distance across 1.60 Å (N–N, the film's atom first); contacts within 1.17 times their covalent radii and 0.7 Å of both atoms' shortest: N–N 1.3 per nm² at 1.60 Å, Si–N 2.6 per nm² at 1.77–1.86 Å, N–Al 3.9 per nm² at 1.80–2.17 Å, Si–Al 1.3 per nm² at 2.47 Å", "structure": {"cell_A": [[3.102, 4.972, 0.0], [-12.406, 4.972, 0.0], [0.0, 0.0, 51.2]], "symbols": "Al N Al N Al N Al N Al N Al N Al N Al N Al N Al N Al N Al N Al N Al N Al N Al N Al N Al N Al N Al N Al N Al N Al N Al N Al N Al N Al N Al N Al N Al N Al N Al N Al N Al N Al N Al N Al N Al N Al N Al N Al N Al N Al N Al N Al N Al N Al N Al N Al N Al N Al N Al N Al N Al N Al N Al N Al N Al N Al N Al N Al N Al N Al N Al N Al N Al N Al N Al N Al N Al N N Si N Si N Si N N Si N N Si N Si Si N Si N N Si N N Si N N Si N Si Si N Si N N Si N N Si N N Si N Si Si N Si N N Si N N Si N N Si N Si Si N Si N N Si N N Si N Si N Si N N Si N Si N Si N N Si N N Si N Si Si N Si N N Si N N Si N N Si N Si Si N Si N N Si N N Si N N Si N Si Si N Si N N Si N N Si N N Si N Si Si N Si N N Si N N Si N Si N Si N", "substrate_atoms": 140, "positions_from_the_learned_potential_A": [[-9.31, 4.84, 6.92], [-6.2, 8.06, 6.73], [-7.75, 7.48, 7.49], [-7.76, 5.58, 7.56], [-10.86, 4.95, 9.4], [-7.76, 8.04, 9.37], [-9.31, 7.46, 10.25], [-9.31, 5.56, 10.25], [-9.3, 4.96, 12.05], [-6.2, 8.04, 12.05], [-7.75, 7.45, 12.94], [-7.75, 5.55, 12.94], [-10.86, 4.96, 14.73], [-7.75, 8.04, 14.73], [-9.3, 7.45, 15.63], [-9.3, 5.55, 15.63], [-9.3, 4.96, 17.42], [-6.2, 8.04, 17.42], [-7.75, 7.45, 18.32], [-7.75, 5.55, 18.32], [-10.88, 4.95, 20.06], [-7.74, 8.03, 20.09], [-9.33, 7.43, 20.86], [-9.32, 5.55, 20.89], [-9.35, 4.94, 22.6], [-6.12, 8.04, 22.66], [-7.73, 7.46, 23.33], [-7.97, 5.6, 23.64], [-6.21, 4.84, 6.92], [-6.2, 3.09, 6.73], [-4.65, 7.48, 7.49], [-4.65, 5.58, 7.56], [-7.76, 4.95, 9.4], [-4.65, 8.04, 9.37], [-6.2, 7.46, 10.25], [-6.2, 5.56, 10.25], [-6.2, 4.96, 12.05], [-6.2, 3.07, 12.05], [-4.65, 7.45, 12.94], [-4.65, 5.55, 12.94], [-7.75, 4.96, 14.73], [-4.65, 8.04, 14.73], [-6.2, 7.45, 15.63], [-6.2, 5.55, 15.63], [-6.2, 4.96, 17.42], [-6.2, 3.07, 17.42], [-4.65, 7.45, 18.32], [-4.65, 5.55, 18.32], [-7.74, 4.93, 20.08], [-4.6, 8.01, 20.12], [-6.17, 7.39, 20.9], [-6.24, 5.5, 21.09], [-6.22, 4.93, 22.96], [-6.12, 3.05, 23.01], [-4.64, 7.28, 23.47], [-4.68, 5.53, 23.74], [-3.1, 4.84, 6.92], [-3.1, 3.09, 6.73], [-4.65, 2.5, 7.49], [-1.55, 5.58, 7.56], [-4.65, 4.95, 9.4], [-4.65, 3.06, 9.37], [-6.2, 2.49, 10.25], [-3.1, 5.56, 10.25], [-3.1, 4.96, 12.05], [-3.1, 3.07, 12.05], [-4.65, 2.48, 12.94], [-1.55, 5.55, 12.94], [-4.65, 4.96, 14.73], [-4.65, 3.07, 14.73], [-3.1, 7.45, 15.63], [-3.1, 5.55, 15.63], [-3.1, 4.96, 17.42], [-3.1, 3.07, 17.42], [-4.65, 2.48, 18.32], [-1.55, 5.55, 18.32], [-4.63, 4.97, 20.15], [-4.63, 3.08, 20.15], [-6.14, 2.49, 21.06], [-3.07, 5.57, 21.12], [-3.11, 4.99, 22.96], [-2.99, 3.08, 22.86], [-4.44, 2.64, 23.95], [-1.54, 5.63, 24.04], [-9.31, 9.81, 6.92], [-9.31, 8.06, 6.73], [1.55, 2.5, 7.49], [-10.86, 5.58, 7.56], [1.55, 4.95, 9.4], [1.55, 3.06, 9.37], [-0.0, 2.49, 10.25], [-0.0, 0.59, 10.25], [-9.3, 9.94, 12.05], [-9.3, 8.04, 12.05], [-10.86, 7.45, 12.94], [-10.86, 5.55, 12.94], [1.55, 4.96, 14.73], [1.55, 3.07, 14.73], [0.0, 2.48, 15.63], [0.0, 0.58, 15.63], [-9.3, 9.94, 17.42], [-9.3, 8.04, 17.42], [-10.86, 7.45, 18.32], [-10.86, 5.55, 18.32], [1.51, 4.98, 20.1], [1.53, 3.09, 20.07], [-0.02, 2.49, 20.92], [-0.03, 0.6, 20.98], [-9.33, 9.9, 22.72], [-9.33, 8.04, 22.61], [-10.84, 7.41, 23.45], [-10.87, 5.52, 23.56], [-0.0, 4.84, 6.92], [-0.0, 3.09, 6.73], [-1.55, 2.5, 7.49], [1.55, 5.58, 7.56], [-1.55, 4.95, 9.4], [-1.55, 3.06, 9.37], [-3.1, 2.49, 10.25], [-0.0, 5.56, 10.25], [-0.0, 4.96, 12.05], [-0.0, 3.07, 12.05], [-1.55, 2.48, 12.94], [1.55, 5.55, 12.94], [-1.55, 4.96, 14.73], [-1.55, 3.07, 14.73], [-3.1, 2.48, 15.63], [0.0, 5.55, 15.63], [-0.0, 4.96, 17.42], [-0.0, 3.07, 17.42], [-1.55, 2.48, 18.32], [1.55, 5.55, 18.32], [-1.55, 4.99, 20.14], [-1.57, 3.09, 20.1], [-3.07, 2.51, 21.05], [-0.01, 5.58, 21.12], [-0.03, 4.94, 22.92], [0.0, 3.07, 22.69], [-1.44, 2.45, 23.74], [1.56, 5.44, 23.84], [-1.45, 1.62, 44.47], [1.2, 5.15, 43.9], [-9.59, 9.08, 43.6], [-11.3, 4.97, 43.19], [-6.16, 6.75, 43.17], [-5.65, 8.16, 42.5], [-10.26, 4.24, 42.13], [0.91, 5.39, 42.06], [-0.23, 6.21, 41.21], [-3.3, 2.95, 41.0], [-5.23, 7.83, 40.75], [1.82, 4.8, 40.77], [0.26, 0.59, 40.65], [-10.68, 4.57, 40.53], [-5.65, 6.37, 39.96], [-5.76, 2.86, 39.73], [-4.24, 3.63, 39.66], [-8.07, 8.12, 39.69], [0.75, 5.55, 39.48], [-1.93, 2.04, 38.52], [-3.3, 3.02, 38.32], [-6.14, 6.75, 38.33], [-7.54, 7.74, 38.11], [-10.28, 4.28, 37.31], [-1.32, 1.6, 36.96], [-5.29, 6.15, 36.95], [-3.72, 6.89, 36.92], [-3.85, 3.43, 36.73], [1.38, 5.09, 36.13], [-9.6, 9.08, 35.94], [-11.14, 4.85, 35.91], [-4.25, 1.95, 35.9], [-6.14, 6.72, 35.55], [-5.78, 8.23, 34.75], [-10.28, 4.26, 34.53], [0.83, 5.5, 34.54], [-3.66, 1.53, 34.32], [-3.3, 3.04, 33.52], [-5.2, 7.82, 33.17], [1.69, 4.91, 33.16], [0.16, 0.67, 33.13], [-10.83, 4.67, 32.94], [-5.6, 6.33, 32.34], [-5.73, 2.87, 32.15], [-4.16, 3.61, 32.12], [-8.13, 8.16, 32.11], [0.84, 5.48, 31.76], [-1.9, 2.02, 30.96], [-3.31, 3.02, 30.7], [-6.1, 6.7, 30.77], [-7.46, 7.73, 30.59], [-10.08, 4.13, 29.66], [-1.46, 1.7, 29.32], [-5.19, 6.15, 29.41], [-3.65, 6.91, 29.33], [-3.8, 3.4, 29.06], [1.23, 5.21, 28.47], [-9.71, 9.25, 28.42], [-11.55, 5.23, 27.67], [-4.24, 1.91, 28.18], [-6.15, 6.86, 28.12], [-6.18, 8.63, 28.11], [-10.17, 4.54, 27.03], [0.81, 5.46, 26.79], [-0.62, 6.45, 26.54], [-3.4, 2.91, 25.64], [1.83, 4.88, 25.49], [0.3, 0.63, 26.0], [-10.44, 4.8, 25.23], [-7.74, 8.14, 24.98], [0.1, 4.11, 44.47], [-0.36, 2.67, 43.9], [-11.14, 6.6, 43.6], [-9.75, 7.45, 43.19], [-7.71, 4.27, 43.17], [-7.2, 5.67, 42.5], [-8.71, 6.72, 42.13], [-0.64, 2.9, 42.06], [-1.78, 3.73, 41.21], [-1.75, 5.44, 41.0], [-6.78, 5.35, 40.75], [0.27, 2.32, 40.77], [1.81, 3.08, 40.65], [-9.13, 7.06, 40.53], [-7.2, 3.88, 39.96], [-4.21, 5.35, 39.73], [-2.69, 6.11, 39.66], [-9.62, 5.63, 39.69], [-0.8, 3.06, 39.48], [-0.38, 4.52, 38.52], [-1.75, 5.5, 38.32], [-7.69, 4.26, 38.33], [-9.09, 5.26, 38.11], [-8.73, 6.77, 37.31], [0.23, 4.09, 36.96], [-6.84, 3.67, 36.95], [-5.27, 4.4, 36.92], [-2.3, 5.91, 36.73], [-0.17, 2.6, 36.13], [-11.16, 6.6, 35.94], [-9.58, 7.34, 35.91], [-2.7, 4.43, 35.9], [-7.69, 4.24, 35.55], [-7.33, 5.75, 34.75], [-8.73, 6.74, 34.53], [-0.72, 3.02, 34.54], [-2.11, 4.01, 34.32], [-1.75, 5.52, 33.52], [-6.75, 5.33, 33.17], [0.14, 2.42, 33.16], [1.71, 3.16, 33.13], [-9.27, 7.16, 32.94], [-7.15, 3.85, 32.34], [-4.18, 5.35, 32.15], [-2.61, 6.09, 32.12], [-9.68, 5.68, 32.11], [-0.71, 2.99, 31.76], [-0.35, 4.5, 30.96], [-1.76, 5.49, 30.7], [-7.63, 4.27, 30.78], [-9.06, 5.2, 30.58], [-8.63, 6.7, 29.69], [0.14, 4.2, 29.34], [-6.74, 3.66, 29.43], [-5.2, 4.41, 29.32], [-2.26, 5.88, 29.07], [-0.34, 2.75, 28.55], [1.11, 1.81, 28.44], [-9.77, 7.54, 28.51], [-2.76, 4.47, 28.14], [-7.69, 4.36, 28.14], [-7.66, 6.07, 28.08], [-8.79, 6.97, 27.27], [-0.83, 3.09, 26.97], [-2.28, 3.99, 26.48], [-1.75, 5.45, 25.6], [0.03, 2.43, 25.68], [1.8, 3.05, 25.37], [-8.93, 7.2, 25.64], [-8.71, 5.57, 25.02]], "relaxed_positions_A": [[-9.31, 4.84, 6.92], [-6.2, 8.06, 6.73], [-7.75, 7.48, 7.49], [-7.76, 5.58, 7.56], [-10.86, 4.95, 9.4], [-7.76, 8.04, 9.37], [-9.31, 7.46, 10.25], [-9.31, 5.56, 10.25], [-9.3, 4.96, 12.05], [-6.2, 8.04, 12.05], [-7.75, 7.45, 12.94], [-7.75, 5.55, 12.94], [-10.86, 4.96, 14.73], [-7.75, 8.04, 14.73], [-9.3, 7.45, 15.63], [-9.3, 5.55, 15.63], [-9.3, 4.96, 17.42], [-6.2, 8.04, 17.42], [-7.75, 7.45, 18.32], [-7.75, 5.55, 18.32], [-10.88, 4.96, 20.08], [-7.74, 8.04, 20.09], [-9.33, 7.45, 20.9], [-9.32, 5.56, 20.93], [-9.36, 4.95, 22.67], [-6.16, 8.06, 22.71], [-7.75, 7.47, 23.41], [-8.0, 5.62, 23.73], [-6.21, 4.84, 6.92], [-6.2, 3.09, 6.73], [-4.65, 7.48, 7.49], [-4.65, 5.58, 7.56], [-7.76, 4.95, 9.4], [-4.65, 8.04, 9.37], [-6.2, 7.46, 10.25], [-6.2, 5.56, 10.25], [-6.2, 4.96, 12.05], [-6.2, 3.07, 12.05], [-4.65, 7.45, 12.94], [-4.65, 5.55, 12.94], [-7.75, 4.96, 14.73], [-4.65, 8.04, 14.73], [-6.2, 7.45, 15.63], [-6.2, 5.55, 15.63], [-6.2, 4.96, 17.42], [-6.2, 3.07, 17.42], [-4.65, 7.45, 18.32], [-4.65, 5.55, 18.32], [-7.74, 4.94, 20.1], [-4.62, 8.02, 20.13], [-6.18, 7.4, 20.94], [-6.26, 5.52, 21.09], [-6.19, 4.94, 22.98], [-6.14, 3.1, 22.98], [-4.63, 7.32, 23.49], [-4.67, 5.58, 23.69], [-3.1, 4.84, 6.92], [-3.1, 3.09, 6.73], [-4.65, 2.5, 7.49], [-1.55, 5.58, 7.56], [-4.65, 4.95, 9.4], [-4.65, 3.06, 9.37], [-6.2, 2.49, 10.25], [-3.1, 5.56, 10.25], [-3.1, 4.96, 12.05], [-3.1, 3.07, 12.05], [-4.65, 2.48, 12.94], [-1.55, 5.55, 12.94], [-4.65, 4.96, 14.73], [-4.65, 3.07, 14.73], [-3.1, 7.45, 15.63], [-3.1, 5.55, 15.63], [-3.1, 4.96, 17.42], [-3.1, 3.07, 17.42], [-4.65, 2.48, 18.32], [-1.55, 5.55, 18.32], [-4.65, 4.96, 20.16], [-4.64, 3.07, 20.15], [-6.14, 2.46, 21.09], [-3.11, 5.56, 21.04], [-3.05, 5.02, 22.95], [-2.99, 3.1, 22.89], [-4.44, 2.46, 23.96], [-1.48, 5.67, 23.54], [-9.31, 9.81, 6.92], [-9.31, 8.06, 6.73], [1.55, 2.5, 7.49], [-10.86, 5.58, 7.56], [1.55, 4.95, 9.4], [1.55, 3.06, 9.37], [-0.0, 2.49, 10.25], [-0.0, 0.59, 10.25], [-9.3, 9.94, 12.05], [-9.3, 8.04, 12.05], [-10.86, 7.45, 12.94], [-10.86, 5.55, 12.94], [1.55, 4.96, 14.73], [1.55, 3.07, 14.73], [0.0, 2.48, 15.63], [0.0, 0.58, 15.63], [-9.3, 9.94, 17.42], [-9.3, 8.04, 17.42], [-10.86, 7.45, 18.32], [-10.86, 5.55, 18.32], [1.54, 4.98, 20.09], [1.54, 3.08, 20.07], [-0.02, 2.5, 20.95], [-0.01, 0.59, 21.0], [-9.35, 9.93, 22.78], [-9.34, 8.05, 22.66], [-10.85, 7.44, 23.53], [-10.89, 5.53, 23.64], [-0.0, 4.84, 6.92], [-0.0, 3.09, 6.73], [-1.55, 2.5, 7.49], [1.55, 5.58, 7.56], [-1.55, 4.95, 9.4], [-1.55, 3.06, 9.37], [-3.1, 2.49, 10.25], [-0.0, 5.56, 10.25], [0.0, 4.96, 12.05], [0.0, 3.07, 12.05], [-1.55, 2.48, 12.94], [1.55, 5.55, 12.94], [-1.55, 4.96, 14.73], [-1.55, 3.07, 14.73], [-3.1, 2.48, 15.63], [0.0, 5.55, 15.63], [0.0, 4.96, 17.42], [0.0, 3.07, 17.42], [-1.55, 2.48, 18.32], [1.55, 5.55, 18.32], [-1.55, 5.0, 20.14], [-1.56, 3.09, 20.1], [-3.08, 2.51, 21.09], [0.05, 5.57, 21.01], [-0.03, 4.99, 22.82], [0.03, 3.07, 22.71], [-1.45, 2.55, 23.78], [1.55, 5.48, 23.9], [-1.5, 1.58, 44.67], [1.15, 5.11, 44.1], [-9.64, 9.04, 43.8], [-11.35, 4.92, 43.39], [-6.21, 6.71, 43.36], [-5.7, 8.12, 42.7], [-10.31, 4.19, 42.33], [0.86, 5.34, 42.26], [-0.28, 6.17, 41.4], [-3.35, 2.91, 41.2], [-5.28, 7.79, 40.95], [1.77, 4.76, 40.97], [0.21, 0.55, 40.84], [-10.73, 4.53, 40.73], [-5.7, 6.32, 40.16], [-5.81, 2.82, 39.93], [-4.29, 3.58, 39.86], [-8.12, 8.07, 39.89], [0.7, 5.5, 39.67], [-1.98, 1.99, 38.72], [-3.35, 2.97, 38.52], [-6.19, 6.7, 38.53], [-7.59, 7.7, 38.31], [-10.33, 4.23, 37.51], [-1.37, 1.56, 37.16], [-5.34, 6.11, 37.15], [-3.77, 6.84, 37.12], [-3.9, 3.38, 36.93], [1.33, 5.04, 36.33], [-9.65, 9.04, 36.14], [-11.18, 4.8, 36.11], [-4.3, 1.9, 36.09], [-6.19, 6.68, 35.75], [-5.83, 8.19, 34.95], [-10.33, 4.21, 34.73], [0.78, 5.46, 34.74], [-3.71, 1.48, 34.52], [-3.35, 2.99, 33.71], [-5.25, 7.77, 33.37], [1.64, 4.86, 33.36], [0.11, 0.63, 33.33], [-10.88, 4.63, 33.14], [-5.65, 6.29, 32.54], [-5.78, 2.82, 32.35], [-4.21, 3.56, 32.32], [-8.18, 8.12, 32.3], [0.79, 5.43, 31.96], [-1.95, 1.97, 31.16], [-3.36, 2.96, 30.96], [-6.17, 6.66, 30.96], [-7.52, 7.69, 30.76], [-10.14, 4.1, 29.84], [-1.49, 1.65, 29.53], [-5.24, 6.1, 29.59], [-3.71, 6.86, 29.53], [-3.86, 3.32, 29.34], [1.13, 5.21, 28.59], [-9.78, 9.24, 28.52], [-11.62, 5.23, 27.77], [-4.23, 1.86, 28.5], [-6.22, 6.84, 28.31], [-6.26, 8.61, 28.26], [-10.24, 4.51, 27.16], [0.74, 5.46, 26.91], [-0.81, 6.45, 26.74], [-3.51, 2.91, 25.86], [1.74, 4.94, 25.57], [0.26, 0.65, 26.09], [-10.5, 4.82, 25.31], [-7.79, 8.15, 25.08], [0.05, 4.07, 44.67], [-0.41, 2.62, 44.1], [-11.19, 6.55, 43.8], [-9.8, 7.41, 43.39], [-7.76, 4.22, 43.36], [-7.25, 5.63, 42.7], [-8.76, 6.68, 42.33], [-0.69, 2.85, 42.26], [-1.83, 3.68, 41.4], [-1.8, 5.39, 41.2], [-6.83, 5.3, 40.95], [0.22, 2.27, 40.97], [1.76, 3.04, 40.84], [-9.18, 7.01, 40.73], [-7.25, 3.83, 40.16], [-4.26, 5.3, 39.93], [-2.74, 6.07, 39.86], [-9.67, 5.59, 39.89], [-0.85, 3.02, 39.67], [-0.43, 4.48, 38.72], [-1.8, 5.46, 38.52], [-7.74, 4.21, 38.53], [-9.14, 5.21, 38.31], [-8.78, 6.72, 37.51], [0.18, 4.04, 37.16], [-6.89, 3.62, 37.15], [-5.32, 4.36, 37.12], [-2.35, 5.87, 36.93], [-0.22, 2.56, 36.33], [-11.21, 6.55, 36.14], [-9.63, 7.29, 36.11], [-2.75, 4.39, 36.09], [-7.74, 4.19, 35.75], [-7.38, 5.7, 34.95], [-8.78, 6.7, 34.73], [-0.77, 2.97, 34.74], [-2.16, 3.97, 34.52], [-1.8, 5.48, 33.71], [-6.8, 5.28, 33.37], [0.09, 2.38, 33.36], [1.66, 3.12, 33.33], [-9.32, 7.11, 33.14], [-7.2, 3.8, 32.54], [-4.23, 5.31, 32.35], [-2.66, 6.05, 32.32], [-9.73, 5.63, 32.3], [-0.76, 2.95, 31.96], [-0.4, 4.46, 31.16], [-1.81, 5.44, 30.93], [-7.7, 4.23, 30.97], [-9.12, 5.16, 30.75], [-8.71, 6.68, 29.85], [0.11, 4.16, 29.54], [-6.8, 3.62, 29.61], [-5.27, 4.37, 29.54], [-2.3, 5.81, 29.27], [-0.42, 2.74, 28.71], [1.05, 1.79, 28.57], [-9.84, 7.54, 28.63], [-2.78, 4.33, 28.5], [-7.77, 4.33, 28.34], [-7.73, 6.04, 28.22], [-8.84, 6.95, 27.4], [-0.9, 3.06, 27.13], [-2.42, 4.03, 26.74], [-2.08, 5.55, 26.23], [-0.04, 2.47, 25.8], [1.76, 3.07, 25.47], [-8.97, 7.21, 25.76], [-8.73, 5.56, 25.15]], "largest_force_eV_per_A": 0.233}, "notes_on_the_results": {"warnings": ["Alone, the slab of Si₃N₄ carries a field, by which its bare levels were moved 0.14 eV.", "Alone, the slab of Si₃N₄ has states deep in its gap, as a face that isn't fully reconstructed does. Its bare levels, the dipole and the work may therefore be far from a real surface's, and so may the line-up where the crystals hardly bond."]}, "run_times": ["structure search with the learned potential PET-MAD and D3 (280 atoms): 906 s on 16 vCPUs (AMD EPYC).", "r²SCAN+rVV10 potentials and edges of a bulk crystal in our DFT code, 2 runs (4 to 14 atoms): 4 to 7 s each on 16 vCPUs (AMD EPYC).", "HSE06 band edges of a bulk crystal in our DFT code, 2 runs (4 to 14 atoms): 8 to 12 s each on 16 vCPUs (AMD EPYC, Intel Xeon).", "r²SCAN+rVV10 relaxation of a slab in our DFT code, 5 runs (140 to 280 atoms): 112 to 1,775 s each on 16 vCPUs (AMD EPYC).", "r²SCAN+rVV10 single point of a slab in our DFT code, 5 runs (140 to 280 atoms): 54 to 268 s each on 16 vCPUs (AMD EPYC)."]}